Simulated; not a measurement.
{"series": "Ordered monolayers: R = undec-10-enyl; bare Ir(111); 5.24 molecules per nm²", "what_changes": "the head", "about": "These values are gathered from the members' own records, and the series may have further members that aren't given here. A pair of members is compared in the methods that have both. The methods disagree on it if two put it in opposite orders, each by more than any stated margin, and it's otherwise too close to tell if one is within that margin. Signs are counted likewise. A percentage is null where the mean size is within the margin. Agreement between methods doesn't show that they're right.", "quantities": [{"quantity": "the energy of the equation, per molecule, in eV"}, {"quantity": "the change of work function, in eV", "methods_and_checks": ["Plane-wave PAW DFT in VASP 6.6.1, at 0 K with no vibrations. rev-vdW-DF2 relaxed the structures, and r²SCAN+rVV10, optB88-vdW and BEEF-vdW are single points on those. These calculations missed our marks against measured monolayers, as their changes of work function are off by 69 to 87%, mostly too negative, and their energies are unchecked. A second, harder search of 55 random layers found a packing over 0.1 eV lower for 3 of them, by up to 0.3 eV (16%). It moved their changes of work function, which depend strongly on the packing, by about 0.14 eV (12%) on average, and by up to 1.6 eV."], "members": [{"member": "R–COOH → RCOO* + ½ H₂", "rev-vdW-DF2": -1.9, "r²SCAN+rVV10": -1.87, "optB88-vdW": -1.84, "BEEF-vdW": -1.7}, {"member": "R–PO(OH)₂ → RPO₃H* + ½ H₂", "rev-vdW-DF2": -2.35, "r²SCAN+rVV10": -2.29, "optB88-vdW": -2.29, "BEEF-vdW": -2.15}, {"member": "R–SH → RS* + ½ H₂", "rev-vdW-DF2": -1.93, "r²SCAN+rVV10": -1.89, "optB88-vdW": -1.89, "BEEF-vdW": -1.76}], "agreement": {"margin": 0.3, "all methods": {"on_each_member's_sign": {"agree": 3, "disagree": 0}, "on_each_pair's_order": {"agree": 2, "disagree": 0, "too_close_to_tell": 1}}, "r²SCAN+rVV10 against rev-vdW-DF2": {"on_each_member's_sign": {"agree": 3, "disagree": 0}, "on_each_pair's_order": {"agree": 2, "disagree": 0, "too_close_to_tell": 1}, "mean_difference": 0.0433, "mean_absolute_difference_as_percent_of_the_mean_size": 2.1, "mean_absolute_difference_in_changes_between_members_as_percent_of_their_mean_size": 6.7}, "optB88-vdW against rev-vdW-DF2": {"on_each_member's_sign": {"agree": 3, "disagree": 0}, "on_each_pair's_order": {"agree": 2, "disagree": 0, "too_close_to_tell": 1}, "mean_difference": 0.0533, "mean_absolute_difference_as_percent_of_the_mean_size": 2.6, "mean_absolute_difference_in_changes_between_members_as_percent_of_their_mean_size": 4.4}, "BEEF-vdW against rev-vdW-DF2": {"on_each_member's_sign": {"agree": 3, "disagree": 0}, "on_each_pair's_order": {"agree": 2, "disagree": 0, "too_close_to_tell": 1}, "mean_difference": 0.19, "mean_absolute_difference_as_percent_of_the_mean_size": 9.2, "mean_absolute_difference_in_changes_between_members_as_percent_of_their_mean_size": 6.7}}}]}